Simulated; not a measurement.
{"material": "F-43m AlAs(110) on R-3c AlF₃(10-14)", "family": "junctions of semiconductors and insulators", "design": {"substrate": "AlF3", "film": "AlAs", "fit": 1}, "method": "One abrupt interface between two stoichiometric slabs in vacuum, at 0 K, with the film strained to the substrate. Indices are on the axes of each space group's standard setting. Each crystal was relaxed beforehand in r²SCAN+rVV10 in VASP. The learned potential PET-MAD ranked its faces and endings, and with D3 chose the arrangement, and but for magnetic metals and some other magnets set the film's thinning and inner displacements and each slab's far face, which DFT holds as they are. r²SCAN+rVV10 in our DFT code (PAW, 480 eV, dipole correction) relaxed up to 6 Å on each side of the interface, and the same atoms of each slab alone, for up to three pairs of endings. The values are those of the pair with the highest work of separation less the cost of its two cuts, which is the potential's less what the bare slabs gain in DFT. Band edges are those of the unstrained bulk crystals in HSE06, plus any spin–orbit shift from r²SCAN in VASP, lined up by the atoms' potentials in each slab's middle, and followed to the interface along any field there.", "check_against_measurements": {"summary": "The valence offsets were compared with published measurements on 103 pairs, whatever face was measured, and the conduction offsets on 40, many of them derived from measured gaps. They were 0.91 and 0.93 eV off (root mean square). Half of the valence offsets were within 0.38 eV, but 19 missed by over 1 eV, and the worst by 3.9 eV. Sorted afterwards, those with a face that is said to be made neutral by a partly filled plane, or with a warning of a field, did no better than predicting no change, and those with a gap of over 6 eV were about 1.2 eV off. The work and the dipole are unchecked. About a fifth of the library was added after this comparison: most of its magnets, ordered alloys and semimetals, every crystal of over 24 atoms, and those with Pr, Nd or a noble gas.", "properties": {"valence offset": {"bar": "missed, with a mean error in a change of 0.92 eV, against a bar of 0.35 and 1.76 for predicting no change", "least_change_taken_as_resolved": "0.95 eV"}, "conduction offset": {"bar": "missed, with a mean error in a change of 0.70 eV, against a bar of 0.35 and 1.42 for predicting no change", "least_change_taken_as_resolved": "0.95 eV"}}}, "known_limit": "Our DFT code often warns that a k-mesh, which is shifted off Γ, lacks the crystal's symmetry. For 107 bulk crystals with that warning, the HSE06 gaps were within 0.1 eV of VASP's. Its effect on the slabs is untested.", "warnings": ["Nothing tests how far the two crystals would react in time, or whether this interface could be grown. Other faces, endings or oxygen contents can give very different values."], "caution": "Some of these results are doubtful; see the notes after them.", "substrate": {"formula": "AlF3", "space_group": "R-3c", "lattice_lengths_A": [4.795, 4.795, 12.48], "face": "(10-14)", "cells_in_the_ending": 1, "outer_planes_before_relaxing": "F₂, Al₂F₂ at 1.0 Å, F₂ at 2.0 Å, F₂ at 2.5 Å", "on_the_relaxed_bare_face": "each element's outermost atom lies at a depth of 0.0 Å for F and 1.5 Å for Al", "hse06_gap_eV": 10.75, "r2scan_rvv10_gap_without_spin_orbit_coupling_eV": 9.22, "spin_orbit_coupling_included": false, "bare_ionisation_energy_eV": 14.01, "bare_electron_affinity_eV": 3.27}, "film": {"formula": "AlAs", "space_group": "F-43m", "lattice_lengths_A": [5.667, 5.667, 5.667], "face": "(110)", "cells_in_the_ending": 1, "outer_planes_before_relaxing": "AlAs, AlAs at 2.0 Å", "on_the_relaxed_bare_face": "each element's outermost atom lies at a depth of 0.0 Å for As and 0.7 Å for Al", "note": "The lattice lengths are the unstrained crystal's, and the bare levels the strained film's.", "hse06_gap_eV": 1.98, "r2scan_rvv10_gap_without_spin_orbit_coupling_eV": 1.76, "spin_orbit_coupling_included": true, "bare_ionisation_energy_eV": 5.69, "bare_electron_affinity_eV": 3.71}, "fit": "3 cells of AlAs(110) on 2 of AlF₃(10-14), with [1-1-2] along [20-2-1], in 66.4 Å² and 182 atoms; the film is strained by −0.2% and −2.3% in the plane and +0.8% along its normal", "values": {"valence_offset_eV": 6.95, "conduction_offset_eV": -1.82, "work_of_separation_J_per_m2": 0.91, "shortest_distance_across_A": 1.8, "interface_dipole_eV": -1.38, "alignment": "straddling (type I), with the lower conduction edge in AlAs and the higher valence edge in AlAs"}, "standard_errors": {"valence_offset_eV": 0.01, "conduction_offset_eV": 0.01, "interface_dipole_eV": 0.01}, "definitions": {"valence_offset_eV": "The film's valence edge less the substrate's.", "conduction_offset_eV": "The film's conduction edge less the substrate's.", "work_of_separation_J_per_m2": "The energy to part the interface into two relaxed slabs, with the film still strained.", "shortest_distance_across_A": "The shortest distance between an atom of the substrate and one of the film.", "interface_dipole_eV": "How far joining raises the film's levels against the substrate's, from where a common vacuum level puts them.", "standard_errors": "Rough allowances for tied endings, a field in a slab, charge in r²SCAN's bands or a semimetal's gap on the k-mesh. They aren't statistical, and leave out the method's own error."}, "search": ["the learned potential PET-MAD, with D3's dispersion, relaxed 64 placings of 3 pairs of endings, and has a work of separation of 0.94 J/m² for this one", "AlF₃ ends, before relaxing and in one cell of its face, in F₂, Al₂F₂ at 1.0 Å, F₂ at 2.0 Å, F₂ at 2.5 Å", "AlAs ends, before relaxing and in one cell of its face, in AlAs, AlAs at 2.0 Å"], "other_endings": ["in the same DFT with AlF₃ ending in F, F at 0.5 Å, Al₂F₂ at 1.5 Å, F₂ at 2.5 Å (the cut goes through a plane of F₂, and leaves it partly filled, with F), which ranks 0.02 J/m² behind: valence offset +6.92 eV, conduction offset −1.85 eV, dipole −1.40 eV and work of separation 0.91 J/m², with a bare ionisation energy of 14.01 eV for AlF₃ and Al–F nearest across (its joined cell's furthest atom, of F, moved 2.62 Å; less sure, for a rearranged joined cell and a rearranged bare slab)", "in the same DFT with AlF₃ ending in F₂, Al₂F₂ at 1.5 Å, F₂ at 2.5 Å, F₂ at 3.0 Å, which ranks 0.14 J/m² behind: valence offset +6.09 eV, conduction offset −2.68 eV, dipole −2.27 eV and work of separation 0.78 J/m², with a bare ionisation energy of 14.05 eV for AlF₃ and Al–F nearest across (its joined cell's furthest atom, of F, moved 2.25 Å; less sure, for a rearranged joined cell and a rearranged bare slab)", "another pair of endings ties with the first, in this ranking or in the potential's alone, so its values could have come first"], "bonding": "shortest distance across 1.80 Å (Al–F, the film's atom first); contacts within 1.17 times their covalent radii and 0.7 Å of both atoms' shortest: Al–F 4.5 per nm² at 1.80–1.89 Å, As–Al 3.0 per nm² at 2.58–2.62 Å", "structure": {"cell_A": [[0.0, 6.925, 0.0], [-9.59, 0.0, 0.0], [0.0, 0.0, 51.2]], "symbols": "F F Al Al F F F F F F Al Al F F F F F F Al Al F F F F F F Al Al F F F F F F Al Al F F F F F F Al Al F F F F F F Al Al F F F F F F Al Al F F F F F F Al Al F F F F F F Al Al F F F F F F Al Al F F F F F F Al Al F F F F F F Al Al F F F F F F Al Al F F F F F F Al Al F F F F F F Al Al F F F F Al As Al As Al As Al As Al As Al As Al As Al As Al As Al As Al As Al As Al As Al As Al As Al As Al As Al As Al As Al As Al As Al As Al As Al As Al As Al As Al As", "substrate_atoms": 128, "positions_from_the_learned_potential_A": [[-1.68, 4.71, 6.69], [-3.16, 1.26, 6.71], [-2.44, 1.04, 8.18], [-2.36, 4.5, 8.17], [-1.9, 2.76, 8.27], [-2.89, 6.22, 8.27], [-3.87, 4.08, 9.03], [-0.92, 0.62, 9.03], [-3.39, 1.33, 9.64], [-1.4, 4.8, 9.63], [-9.57, 4.33, 10.6], [-0.02, 0.87, 10.6], [-4.29, 6.07, 10.62], [-0.5, 2.61, 10.62], [-1.47, 0.45, 11.57], [-3.32, 3.91, 11.57], [-0.93, 4.59, 12.12], [-3.86, 1.13, 12.12], [-2.4, 0.71, 13.1], [-2.4, 4.18, 13.1], [-1.91, 2.44, 13.1], [-2.88, 5.91, 13.1], [-3.84, 3.77, 14.09], [-0.96, 0.31, 14.09], [-3.35, 0.98, 14.59], [-1.44, 4.44, 14.59], [0.0, 4.03, 15.59], [-0.0, 0.57, 15.59], [-4.31, 5.76, 15.59], [-0.48, 2.3, 15.59], [-1.44, 0.16, 16.58], [-3.35, 3.63, 16.58], [-0.96, 4.3, 17.09], [-3.84, 0.83, 17.09], [-2.4, 0.43, 18.08], [-2.4, 3.89, 18.08], [-1.91, 2.16, 18.08], [-2.88, 5.62, 18.08], [-3.84, 3.48, 19.08], [-0.96, 0.02, 19.08], [-3.35, 0.69, 19.58], [-1.44, 4.15, 19.58], [0.0, 3.75, 20.58], [-0.0, 0.29, 20.58], [-4.31, 5.48, 20.58], [-0.48, 2.02, 20.58], [-1.44, 6.79, 21.63], [-3.35, 3.33, 21.6], [-0.93, 4.01, 22.11], [-3.86, 0.55, 22.12], [-2.45, 0.13, 23.11], [-2.36, 3.58, 23.08], [-1.88, 1.85, 23.11], [-2.87, 5.3, 23.11], [-3.77, 2.96, 24.09], [-0.98, 6.79, 24.15], [-3.37, 0.25, 24.7], [-1.46, 3.9, 24.65], [-9.54, 3.69, 25.63], [-4.93, 6.59, 25.59], [-4.23, 4.89, 25.45], [-0.24, 1.93, 25.66], [-0.95, 0.05, 26.91], [-4.62, 3.09, 27.16], [-6.47, 4.71, 6.69], [-7.95, 1.26, 6.71], [-7.24, 1.04, 8.18], [-7.15, 4.5, 8.17], [-6.69, 2.76, 8.27], [-7.68, 6.22, 8.27], [-8.67, 4.08, 9.03], [-5.72, 0.62, 9.03], [-8.19, 1.33, 9.64], [-6.2, 4.8, 9.63], [-4.77, 4.33, 10.6], [-4.82, 0.87, 10.6], [-9.09, 6.07, 10.62], [-5.3, 2.61, 10.62], [-6.27, 0.45, 11.57], [-8.12, 3.91, 11.57], [-5.73, 4.59, 12.12], [-8.66, 1.13, 12.12], [-7.19, 0.71, 13.1], [-7.19, 4.18, 13.1], [-6.71, 2.44, 13.1], [-7.68, 5.91, 13.1], [-8.63, 3.77, 14.09], [-5.75, 0.31, 14.09], [-8.15, 0.98, 14.59], [-6.24, 4.44, 14.59], [-4.8, 4.03, 15.59], [-4.8, 0.57, 15.59], [-9.11, 5.76, 15.59], [-5.28, 2.3, 15.59], [-6.24, 0.16, 16.58], [-8.15, 3.63, 16.58], [-5.75, 4.3, 17.09], [-8.63, 0.83, 17.09], [-7.19, 0.43, 18.08], [-7.19, 3.89, 18.08], [-6.71, 2.16, 18.08], [-7.68, 5.62, 18.08], [-8.63, 3.48, 19.08], [-5.75, 0.02, 19.08], [-8.15, 0.69, 19.58], [-6.24, 4.15, 19.58], [-4.8, 3.75, 20.58], [-4.8, 0.29, 20.58], [-9.11, 5.48, 20.58], [-5.28, 2.02, 20.58], [-6.27, 6.79, 21.51], [-8.14, 3.33, 21.57], [-5.73, 4.03, 22.11], [-8.64, 0.55, 22.11], [-7.15, 0.14, 23.03], [-7.21, 3.61, 23.04], [-6.69, 1.88, 23.03], [-7.69, 5.35, 23.09], [-8.64, 3.32, 24.09], [-5.66, 6.57, 23.9], [-8.04, 0.52, 24.58], [-6.27, 3.75, 24.59], [-4.85, 3.24, 25.42], [-9.5, 0.22, 25.49], [-9.18, 5.44, 25.56], [-5.32, 1.52, 25.52], [-6.4, 6.02, 26.21], [-7.97, 3.74, 26.56], [-8.33, 3.68, 43.82], [-7.41, 1.57, 44.51], [-8.06, 0.58, 42.37], [-7.3, 5.19, 42.24], [-8.08, 4.02, 40.23], [-7.31, 1.69, 40.27], [-8.07, 0.57, 38.23], [-7.3, 5.18, 38.23], [-8.07, 4.03, 36.21], [-7.3, 1.72, 36.21], [-8.07, 0.57, 34.19], [-7.3, 5.18, 34.19], [-8.05, 4.0, 32.17], [-7.29, 1.69, 32.21], [-8.05, 0.47, 30.22], [-7.29, 5.09, 30.12], [-8.22, 3.62, 28.37], [-7.43, 1.4, 28.15], [-1.94, 5.99, 43.82], [-1.02, 3.88, 44.51], [-1.67, 2.89, 42.37], [-0.9, 0.57, 42.24], [-1.69, 6.33, 40.23], [-0.92, 4.0, 40.27], [-1.68, 2.88, 38.23], [-0.9, 0.57, 38.23], [-1.68, 6.34, 36.21], [-0.9, 4.03, 36.21], [-1.68, 2.88, 34.19], [-0.9, 0.57, 34.19], [-1.71, 6.31, 32.21], [-0.9, 4.0, 32.14], [-1.71, 2.83, 30.1], [-0.88, 0.54, 30.26], [-1.7, 6.23, 28.37], [-1.03, 3.93, 28.04], [-5.13, 1.37, 43.82], [-4.21, 6.19, 44.51], [-4.87, 5.2, 42.37], [-4.1, 2.88, 42.24], [-4.88, 1.71, 40.23], [-4.12, 6.31, 40.27], [-4.87, 5.19, 38.23], [-4.1, 2.87, 38.23], [-4.87, 1.73, 36.21], [-4.1, 6.34, 36.21], [-4.87, 5.19, 34.19], [-4.1, 2.87, 34.19], [-4.88, 1.75, 32.2], [-4.13, 6.36, 32.15], [-4.88, 5.32, 30.02], [-4.11, 3.01, 30.27], [-5.09, 1.81, 28.44], [-4.04, 6.59, 28.04]], "relaxed_positions_A": [[-1.68, 4.71, 6.69], [-3.16, 1.26, 6.71], [-2.44, 1.04, 8.18], [-2.36, 4.5, 8.17], [-1.9, 2.76, 8.27], [-2.89, 6.22, 8.27], [-3.87, 4.08, 9.03], [-0.92, 0.62, 9.03], [-3.39, 1.33, 9.64], [-1.4, 4.8, 9.63], [-9.57, 4.33, 10.6], [-0.02, 0.87, 10.6], [-4.29, 6.07, 10.62], [-0.5, 2.61, 10.62], [-1.47, 0.45, 11.57], [-3.32, 3.91, 11.57], [-0.93, 4.59, 12.12], [-3.86, 1.13, 12.12], [-2.4, 0.71, 13.1], [-2.4, 4.18, 13.1], [-1.91, 2.44, 13.1], [-2.88, 5.91, 13.1], [-3.84, 3.77, 14.09], [-0.96, 0.31, 14.09], [-3.35, 0.98, 14.59], [-1.44, 4.44, 14.59], [0.0, 4.03, 15.59], [0.0, 0.57, 15.59], [-4.31, 5.76, 15.59], [-0.48, 2.3, 15.59], [-1.44, 0.16, 16.58], [-3.35, 3.63, 16.58], [-0.96, 4.3, 17.09], [-3.84, 0.83, 17.09], [-2.4, 0.43, 18.08], [-2.4, 3.89, 18.08], [-1.91, 2.16, 18.08], [-2.88, 5.62, 18.08], [-3.84, 3.48, 19.08], [-0.96, 0.02, 19.08], [-3.35, 0.69, 19.58], [-1.44, 4.15, 19.58], [0.0, 3.75, 20.58], [0.0, 0.29, 20.58], [-4.31, 5.48, 20.58], [-0.48, 2.02, 20.58], [-1.43, 6.79, 21.61], [-3.36, 3.34, 21.59], [-0.93, 4.0, 22.09], [-3.84, 0.55, 22.09], [-2.43, 0.13, 23.13], [-2.36, 3.58, 23.08], [-1.89, 1.86, 23.07], [-2.86, 5.3, 23.09], [-3.76, 2.96, 24.08], [-0.97, 6.82, 24.16], [-3.37, 0.24, 24.68], [-1.44, 3.9, 24.62], [-9.54, 3.7, 25.63], [-4.94, 6.59, 25.59], [-4.24, 4.9, 25.42], [-0.23, 1.94, 25.63], [-0.97, 0.06, 26.89], [-4.67, 3.09, 27.14], [-6.47, 4.71, 6.69], [-7.95, 1.26, 6.71], [-7.24, 1.04, 8.18], [-7.15, 4.5, 8.17], [-6.69, 2.76, 8.27], [-7.68, 6.22, 8.27], [-8.67, 4.08, 9.03], [-5.72, 0.62, 9.03], [-8.19, 1.33, 9.64], [-6.2, 4.8, 9.63], [-4.77, 4.33, 10.6], [-4.82, 0.87, 10.6], [-9.09, 6.07, 10.62], [-5.3, 2.61, 10.62], [-6.27, 0.45, 11.57], [-8.12, 3.91, 11.57], [-5.73, 4.59, 12.12], [-8.66, 1.13, 12.12], [-7.19, 0.71, 13.1], [-7.19, 4.18, 13.1], [-6.71, 2.44, 13.1], [-7.68, 5.91, 13.1], [-8.63, 3.77, 14.09], [-5.75, 0.31, 14.09], [-8.15, 0.98, 14.59], [-6.24, 4.44, 14.59], [-4.8, 4.03, 15.59], [-4.8, 0.57, 15.59], [-9.11, 5.76, 15.59], [-5.28, 2.3, 15.59], [-6.24, 0.16, 16.58], [-8.15, 3.63, 16.58], [-5.75, 4.3, 17.09], [-8.63, 0.83, 17.09], [-7.19, 0.43, 18.08], [-7.19, 3.89, 18.08], [-6.71, 2.16, 18.08], [-7.68, 5.62, 18.08], [-8.63, 3.48, 19.08], [-5.75, 0.02, 19.08], [-8.15, 0.69, 19.58], [-6.24, 4.15, 19.58], [-4.8, 3.75, 20.58], [-4.8, 0.29, 20.58], [-9.11, 5.48, 20.58], [-5.28, 2.02, 20.58], [-6.27, 6.8, 21.5], [-8.15, 3.34, 21.55], [-5.74, 4.02, 22.09], [-8.63, 0.55, 22.08], [-7.14, 0.14, 23.03], [-7.22, 3.62, 23.05], [-6.7, 1.89, 23.01], [-7.68, 5.36, 23.06], [-8.65, 3.33, 24.08], [-5.65, 6.58, 23.88], [-8.05, 0.53, 24.55], [-6.27, 3.76, 24.56], [-4.86, 3.24, 25.42], [-9.47, 0.23, 25.51], [-9.18, 5.45, 25.53], [-5.33, 1.52, 25.47], [-6.44, 6.03, 26.15], [-7.98, 3.73, 26.55], [-8.38, 3.66, 43.82], [-7.46, 1.55, 44.51], [-8.11, 0.56, 42.37], [-7.34, 5.17, 42.24], [-8.13, 4.0, 40.23], [-7.36, 1.67, 40.27], [-8.12, 0.55, 38.23], [-7.35, 5.16, 38.23], [-8.12, 4.01, 36.21], [-7.35, 1.7, 36.21], [-8.12, 0.55, 34.19], [-7.35, 5.16, 34.19], [-8.11, 3.99, 32.17], [-7.34, 1.67, 32.19], [-8.1, 0.46, 30.2], [-7.34, 5.06, 30.1], [-8.27, 3.6, 28.37], [-7.49, 1.35, 28.08], [-1.99, 5.97, 43.82], [-1.07, 3.86, 44.51], [-1.72, 2.87, 42.37], [-0.95, 0.55, 42.24], [-1.73, 6.31, 40.23], [-0.97, 3.98, 40.27], [-1.73, 2.86, 38.23], [-0.95, 0.55, 38.23], [-1.73, 6.32, 36.21], [-0.95, 4.01, 36.21], [-1.73, 2.86, 34.19], [-0.95, 0.55, 34.19], [-1.76, 6.29, 32.21], [-0.95, 3.98, 32.13], [-1.75, 2.82, 30.09], [-0.93, 0.53, 30.25], [-1.73, 6.23, 28.34], [-1.08, 3.91, 27.99], [-5.18, 1.35, 43.82], [-4.26, 6.17, 44.51], [-4.92, 5.18, 42.37], [-4.15, 2.86, 42.24], [-4.93, 1.69, 40.23], [-4.16, 6.29, 40.27], [-4.92, 5.17, 38.23], [-4.15, 2.85, 38.23], [-4.92, 1.71, 36.21], [-4.15, 6.32, 36.21], [-4.92, 5.17, 34.19], [-4.15, 2.85, 34.19], [-4.93, 1.73, 32.21], [-4.18, 6.34, 32.13], [-4.92, 5.31, 30.01], [-4.16, 2.99, 30.26], [-5.15, 1.8, 28.44], [-4.08, 6.6, 28.01]], "largest_force_eV_per_A": 0.077}, "notes_on_the_results": {"warnings": ["The joined cell has rearranged, moving an atom of F in AlF₃ by 1.4 Å, and another search could end elsewhere."]}, "run_times": ["structure search with the learned potential PET-MAD and D3 (182 atoms): 917 s on 16 vCPUs (AMD EPYC).", "r²SCAN+rVV10 potentials and edges of a bulk crystal in our DFT code, 2 runs (2 to 8 atoms): 4 to 9 s each on 16 vCPUs (AMD EPYC).", "HSE06 band edges of a bulk crystal in our DFT code, 2 runs (2 to 8 atoms): 6 to 10 s each on 16 vCPUs (AMD EPYC, Intel Xeon).", "r²SCAN+rVV10 relaxation of a slab in our DFT code, 7 runs (54 to 182 atoms): 41 to 704 s each on 16 vCPUs (AMD EPYC, Intel Xeon).", "r²SCAN+rVV10 single point of a slab in our DFT code, 7 runs (54 to 182 atoms): 27 to 134 s each on 16 vCPUs (AMD EPYC)."]}